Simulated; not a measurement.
{"material": "R-3m HgIn(01-12) on Ia-3 Y₂O₃(110)", "family": "metals on semiconductors and insulators", "design": {"substrate": "Y2O3", "film": "HgIn", "fit": 1}, "method": "One abrupt interface between two stoichiometric slabs in vacuum, at 0 K, with the film strained to the substrate. Indices are on the axes of each space group's standard setting. Each crystal was relaxed beforehand in r²SCAN+rVV10 in VASP. The learned potential PET-MAD ranked its faces and endings, and with D3 chose the arrangement, and but for magnetic metals and some other magnets set the film's thinning and inner displacements and each slab's far face, which DFT holds as they are. r²SCAN+rVV10 in our DFT code (PAW, 480 eV, dipole correction) relaxed up to 6 Å on each side of the interface, and the same atoms of each slab alone, for up to three pairs of endings. The values are those of the pair with the highest work of separation less the cost of its two cuts, which is the potential's less what the bare slabs gain in DFT. Band edges are those of the unstrained bulk crystals in HSE06, plus any spin–orbit shift from r²SCAN in VASP, lined up by the atoms' potentials in each slab's middle, and followed to the interface along any field there.", "check_against_measurements": {"summary": "The barriers were compared with published measurements on 249 pairs, whatever face was measured and with a pair's two barriers related by its measured gap, and were 0.45 eV off for electrons and 0.53 for holes (root mean square), with the largest misses on wide gaps. Their differences between two substrates under one metal beat predicting none, though for electrons only narrowly without the gaps of over 5 eV, but those between two metals on one substrate didn't: they were 0.44 eV off against 0.38, though 70% of those measured at 0.2 eV or more had the right sign. The works were compared with those of 62 pairs, mostly from liquid drops on ceramics or glass and then raised by 28% (the median by which the solid metals' calculated surface energies exceed their liquids' measured surface tensions), and were 0.76 J/m² too high on average, most of all on nitrides, SiC and diamond, and their differences were worse than predicting none (1.04 against 0.54 J/m²). The dipole is unchecked. Where two metals' barriers were calculated to differ by 0.65 eV or more, the measured difference was typically a third of that, so a ranking of metals is the calculation's, and may not hold in real contacts. The 25 electron barriers that were calculated at 0.6 eV or less, with 1.5 eV or more for holes, were 0.5 eV too low on average. About a fifth of the library was added after this comparison: most of its magnets, ordered alloys and semimetals, every crystal of over 24 atoms, and those with Pr, Nd or a noble gas. Eleven electron barriers with those metals, seven of them Cr's, were then 0.77 eV off, or 0.43 without Cr on BN, which was 2.2 eV too low. Three more were stopped unfinished.", "properties": {"electron barrier": {"bar": "missed, with an error in a change of substrate of 0.63 eV, against a bar of 0.40 and 1.31 for predicting no change", "least_change_taken_as_resolved": "0.65 eV"}, "hole barrier": {"bar": "missed, with an error in a change of substrate of 0.80 eV, against a bar of 0.40 and 1.71 for predicting no change", "least_change_taken_as_resolved": "0.8 eV"}}, "failed": {"a barrier's change between two metals on one substrate": "an error of 0.44 eV, against a bar of 0.40 and 0.38 for predicting no change", "work of separation": "an error in a change of 1.04 J/m², against a bar of 0.45 and 0.54 for predicting no change"}}, "known_limit": "Against measurements of liquid metals on crystals with a gap, this method's works of separation did worse than predicting no change. They are those of ideal, clean faces, and can be many times the measured ones, above all on diamond, SiC and nitrides.", "warnings": ["Only those faces of Y₂O₃ that have small cells were tried, so it may have one of lower energy.", "Nothing tests how far the two crystals would react in time, or whether this interface could be grown. Other faces, endings or oxygen contents can give very different values."], "caution": "Some of these results are doubtful; see the notes after them.", "substrate": {"formula": "Y2O3", "space_group": "Ia-3", "lattice_lengths_A": [10.585, 10.585, 10.585], "face": "(110)", "cells_in_the_ending": 1, "outer_planes_before_relaxing": "Y₃O₃, YO₃ at 0.4 Å, YO₃ at 1.9 Å, Y₃O₂ at 2.2 Å", "on_the_relaxed_bare_face": "each element's outermost atom lies at a depth of 0.0 Å for O and 0.1 Å for Y", "hse06_gap_eV": 5.68, "r2scan_rvv10_gap_without_spin_orbit_coupling_eV": 4.61, "spin_orbit_coupling_included": true, "bare_ionisation_energy_eV": 5.92, "bare_electron_affinity_eV": 0.25}, "film": {"formula": "HgIn", "space_group": "R-3m", "lattice_lengths_A": [3.67, 3.67, 12.975], "face": "(01-12)", "cells_in_the_ending": 1, "outer_planes_before_relaxing": "HgIn, HgIn at 2.9 Å", "on_the_relaxed_bare_face": "each element's outermost atom lies at a depth of 0.0 Å for Hg and 0.3 Å for In", "note": "The lattice lengths are the unstrained crystal's, and the bare levels the strained film's.", "bare_work_function_eV": 3.99}, "fit": "9 cells of HgIn(01-12) on 2 of Y₂O₃(110), with [21-3-2] along [001], in 158.5 Å² and 290 atoms; the film is strained by +3.6% and −3.9% in the plane and +0.3% along its normal", "values": {"electron_barrier_eV": 1.81, "hole_barrier_eV": 3.87, "work_of_separation_J_per_m2": 0.93, "shortest_distance_across_A": 2.21, "interface_dipole_eV": 1.93}, "standard_errors": {}, "definitions": {"electron_barrier_eV": "The substrate's conduction edge less the Fermi level.", "hole_barrier_eV": "The Fermi level less the substrate's valence edge.", "work_of_separation_J_per_m2": "The energy to part the interface into two relaxed slabs, with the film still strained.", "shortest_distance_across_A": "The shortest distance between an atom of the substrate and one of the film.", "interface_dipole_eV": "How far joining raises the film's levels against the substrate's, from where a common vacuum level puts them."}, "search": ["the learned potential PET-MAD, with D3's dispersion, relaxed 64 placings of 2 pairs of endings, and has a work of separation of 0.98 J/m² for this one", "Y₂O₃ ends, before relaxing and in one cell of its face, in Y₃O₃, YO₃ at 0.4 Å, YO₃ at 1.9 Å, Y₃O₂ at 2.2 Å", "HgIn ends, before relaxing and in one cell of its face, in HgIn, HgIn at 2.9 Å"], "other_endings": ["in the same DFT with Y₂O₃ ending in YO₃, Y₃O₂ at 0.4 Å, O at 0.6 Å, Y₃O₃ at 2.1 Å, which ranks 0.07 J/m² behind: electron barrier 1.85 eV, hole barrier 3.83 eV, dipole +1.72 eV and work of separation 0.86 J/m², with a bare ionisation energy of 6.10 eV for Y₂O₃ and In–O nearest across (its joined cell's furthest atom, of In, moved 1.82 Å; less sure, for a rearranged joined cell and the start of a reaction or of mixing)"], "bonding": "shortest distance across 2.21 Å (In–O, the film's atom first); contacts within 1.17 times their covalent radii and 0.7 Å of both atoms' shortest: In–O 5.0 per nm² at 2.21–2.40 Å, Hg–Y 6.3 per nm² at 3.16–3.61 Å, In–Y 1.3 per nm² at 3.43–3.68 Å", "structure": {"cell_A": [[6.111, 8.643, 0.0], [-12.223, 8.643, 0.0], [0.0, 0.0, 44.8]], "symbols": "O Y O O Y Y O O Y O Y O O O Y Y O O O Y O Y O O Y Y O O Y O Y O O O Y Y O O O Y O Y O O Y Y O O Y O Y O O O Y Y O O O Y O Y O O Y Y O O Y O Y O O O Y Y O O O Y O Y O O Y Y O O Y O Y O O O Y Y O O O Y O Y O O Y Y O O Y O Y O O O Y Y O O O Y O Y O O Y Y O O Y O Y O O O Y Y O O O Y O Y O O Y Y O O Y O Y O O O Y Y O O O Y O Y O O Y Y O O Y O Y O O O Y Y O O O Y O Y O O Y Y O O Y O Y O O O Y Y O O O Y Hg In Hg In Hg In Hg In Hg In Hg In Hg In Hg In Hg In Hg In Hg In Hg In Hg In Hg In Hg In Hg In Hg In Hg In Hg In Hg In Hg In Hg In Hg In Hg In Hg In Hg In Hg In Hg In Hg In Hg In Hg In Hg In Hg In Hg In Hg In Hg In Hg In Hg In Hg In Hg In Hg In Hg In Hg In Hg In Hg In", "substrate_atoms": 200, "positions_from_the_learned_potential_A": [[0.86, 4.26, 6.73], [-7.91, 8.86, 6.92], [-8.39, 10.98, 6.79], [-5.57, 14.57, 6.95], [1.54, 2.23, 7.1], [4.61, 6.53, 7.12], [2.45, 6.98, 6.99], [-3.71, 10.61, 7.3], [-1.24, 4.17, 7.27], [-9.96, 8.66, 7.33], [1.72, 5.35, 8.44], [5.25, 7.83, 8.67], [-6.97, 9.46, 8.74], [-8.18, 13.87, 8.71], [-7.81, 11.64, 8.83], [-1.72, 7.27, 8.75], [-5.62, 12.03, 8.97], [2.09, 3.11, 9.01], [-0.47, 5.4, 8.97], [-4.75, 9.9, 9.07], [-0.73, 8.54, 10.38], [4.38, 6.63, 10.5], [2.06, 6.44, 10.46], [-0.46, 2.31, 10.65], [-1.51, 4.33, 10.72], [-7.64, 8.64, 10.74], [-5.64, 14.98, 10.78], [-8.17, 10.86, 10.95], [-10.49, 10.67, 10.95], [-5.37, 8.72, 11.05], [-1.33, 7.42, 12.34], [-5.64, 11.88, 12.42], [-8.17, 14.23, 12.43], [-0.47, 5.26, 12.5], [1.73, 5.68, 12.59], [-4.38, 10.0, 12.59], [2.06, 3.47, 12.67], [0.86, 7.84, 12.74], [-11.36, 9.45, 12.75], [-7.84, 12.02, 12.83], [3.92, 8.64, 14.14], [-4.78, 13.1, 14.21], [-2.33, 6.71, 14.22], [-8.44, 10.48, 14.38], [-7.64, 15.12, 14.46], [1.53, 2.16, 14.46], [-0.73, 2.48, 14.54], [2.33, 6.25, 14.7], [1.73, 8.5, 14.7], [-6.97, 12.97, 14.78], [-4.38, 9.58, 16.09], [2.19, 3.52, 16.16], [-0.86, 5.12, 16.17], [-11.23, 9.5, 16.25], [-1.73, 7.28, 16.33], [-7.84, 11.6, 16.33], [0.47, 7.7, 16.41], [5.12, 7.38, 16.48], [-6.58, 9.72, 16.49], [1.33, 5.54, 16.57], [-6.84, 12.87, 17.88], [1.33, 2.3, 17.96], [-4.05, 10.76, 17.96], [2.58, 6.62, 18.12], [-7.64, 8.64, 18.2], [-1.53, 4.32, 18.2], [-8.69, 10.66, 18.28], [-2.06, 6.52, 18.44], [-7.44, 14.98, 18.44], [0.73, 4.41, 18.52], [-7.46, 11.76, 19.82], [0.47, 7.56, 19.91], [-11.21, 9.91, 19.96], [-6.59, 9.57, 20.0], [-4.4, 9.98, 20.04], [1.74, 5.67, 20.05], [5.13, 7.81, 20.13], [-5.25, 12.15, 20.24], [-8.31, 13.78, 20.22], [-1.73, 7.69, 20.29], [0.93, 4.29, 21.67], [-7.82, 8.76, 21.7], [-8.42, 10.99, 21.73], [-5.36, 14.82, 21.86], [-10.68, 10.78, 21.99], [4.57, 6.53, 21.98], [2.32, 6.81, 22.02], [-3.79, 10.51, 22.19], [-1.29, 4.22, 22.26], [-10.0, 8.62, 22.33], [1.81, 5.23, 23.5], [5.35, 7.94, 23.55], [-6.87, 9.43, 23.63], [-8.18, 13.67, 23.42], [-7.78, 11.63, 23.77], [-1.67, 7.3, 23.75], [-5.53, 11.93, 23.9], [-10.09, 11.63, 24.01], [-0.34, 5.61, 23.88], [-4.78, 9.78, 23.98], [-2.2, 12.9, 6.73], [1.26, 8.86, 6.92], [0.77, 10.98, 6.79], [-2.52, 5.92, 6.95], [-1.51, 10.87, 7.1], [-4.56, 6.53, 7.12], [-6.72, 6.98, 6.99], [-0.66, 1.96, 7.3], [-4.3, 12.81, 7.27], [-0.79, 8.66, 7.33], [-7.44, 5.35, 8.44], [-3.91, 7.83, 8.67], [2.2, 9.46, 8.74], [-5.13, 5.23, 8.71], [1.35, 11.64, 8.83], [-4.77, 15.91, 8.75], [-2.56, 3.38, 8.97], [-0.97, 11.75, 9.01], [-3.52, 14.04, 8.97], [-1.69, 1.26, 9.07], [-9.9, 8.54, 10.38], [-4.79, 6.63, 10.5], [-7.11, 6.44, 10.46], [-3.52, 10.95, 10.65], [-4.57, 12.97, 10.72], [1.52, 8.64, 10.74], [-2.58, 6.34, 10.78], [1.0, 10.86, 10.95], [-1.32, 10.67, 10.95], [3.8, 8.72, 11.05], [-4.38, 16.06, 12.34], [-2.58, 3.24, 12.42], [-5.12, 5.59, 12.43], [-3.53, 13.9, 12.5], [-7.44, 5.68, 12.59], [-1.33, 1.36, 12.59], [-0.99, 12.11, 12.67], [-8.31, 7.84, 12.74], [-2.19, 9.45, 12.75], [1.33, 12.02, 12.83], [-5.25, 8.64, 14.14], [-1.73, 4.46, 14.21], [-5.38, 15.36, 14.22], [0.73, 10.48, 14.38], [-4.58, 6.48, 14.46], [-1.53, 10.8, 14.46], [-3.78, 11.13, 14.54], [-6.84, 6.25, 14.7], [-7.44, 8.5, 14.7], [-3.92, 4.33, 14.78], [-1.33, 0.94, 16.09], [-0.86, 12.16, 16.16], [-3.92, 13.77, 16.17], [-2.06, 9.5, 16.25], [-4.78, 15.92, 16.33], [1.33, 11.6, 16.33], [-8.69, 7.7, 16.41], [-4.05, 7.38, 16.48], [2.58, 9.72, 16.49], [-7.84, 5.54, 16.57], [-3.78, 4.23, 17.88], [-1.73, 10.94, 17.96], [-0.99, 2.12, 17.96], [-6.58, 6.62, 18.12], [1.53, 8.64, 18.2], [-4.58, 12.96, 18.2], [0.47, 10.66, 18.28], [-5.12, 15.17, 18.44], [-4.38, 6.34, 18.44], [-2.33, 13.05, 18.52], [-4.38, 3.11, 19.82], [-8.69, 7.56, 19.93], [-2.07, 9.88, 19.92], [2.59, 9.6, 19.99], [-1.33, 1.38, 20.08], [-7.44, 5.68, 20.05], [-4.05, 7.77, 20.17], [-2.18, 3.56, 20.27], [-5.26, 5.12, 20.24], [-4.79, 16.35, 20.28], [-2.21, 12.95, 21.65], [1.35, 8.77, 21.69], [0.68, 11.04, 21.69], [-2.32, 6.2, 21.91], [-1.54, 10.79, 21.92], [-4.6, 6.45, 21.94], [-6.85, 6.77, 22.05], [-0.72, 1.98, 22.23], [-4.41, 12.82, 22.18], [-0.86, 8.65, 22.31], [-1.36, 13.86, 23.54], [-3.91, 7.75, 23.7], [2.33, 9.56, 23.48], [-5.2, 5.08, 23.62], [1.3, 11.53, 23.76], [-4.82, 15.93, 23.73], [-2.59, 3.4, 23.89], [-1.02, 11.65, 23.94], [-3.56, 14.1, 23.95], [4.36, 9.82, 23.97], [-3.09, 5.71, 38.07], [-6.14, 5.71, 37.76], [-1.27, 13.45, 35.1], [-4.29, 4.82, 35.02], [-5.08, 4.24, 32.22], [-4.06, 7.12, 32.22], [-4.8, 6.51, 29.17], [-0.18, 12.47, 29.54], [1.14, 11.5, 26.94], [-4.64, 6.36, 25.42], [-5.13, 8.59, 38.07], [-8.18, 8.59, 37.76], [-9.42, 7.69, 35.1], [-6.33, 7.71, 35.02], [-7.12, 7.12, 32.22], [-6.1, 10.0, 32.22], [-7.03, 9.5, 29.43], [-7.82, 6.67, 29.41], [-7.38, 5.56, 26.74], [-7.67, 8.43, 25.55], [-1.05, 11.48, 38.07], [-4.11, 11.47, 37.76], [-5.34, 10.57, 35.1], [-2.26, 10.59, 35.02], [-3.04, 10.0, 32.22], [-2.03, 12.88, 32.22], [-3.14, 12.32, 29.06], [-3.89, 9.46, 29.55], [-5.13, 9.06, 26.99], [-4.44, 12.86, 25.64], [-7.16, 11.48, 38.07], [-10.22, 11.47, 37.76], [0.77, 1.93, 35.1], [-8.37, 10.59, 35.02], [-9.16, 10.0, 32.22], [-8.14, 12.88, 32.22], [-9.35, 12.43, 29.37], [-10.01, 9.52, 29.4], [-10.54, 8.52, 26.64], [1.93, 2.86, 26.19], [-3.09, 14.36, 38.07], [-6.14, 14.36, 37.76], [-7.38, 13.45, 35.1], [-4.29, 13.47, 35.02], [-5.08, 12.88, 32.22], [-4.06, 15.76, 32.22], [-4.64, 15.16, 29.33], [-6.09, 12.43, 29.37], [-7.42, 11.29, 26.94], [-6.25, 14.84, 26.86], [3.02, 5.71, 38.07], [-0.03, 5.71, 37.76], [-1.27, 4.81, 35.1], [1.82, 4.82, 35.02], [1.03, 4.24, 32.22], [2.05, 7.12, 32.22], [1.19, 6.66, 29.31], [-0.12, 3.69, 29.47], [-0.76, 2.16, 26.85], [0.06, 5.69, 26.57], [-11.24, 8.59, 38.07], [4.04, 8.59, 37.76], [2.81, 7.69, 35.1], [-6.33, 16.35, 35.02], [-7.12, 15.76, 32.22], [0.01, 1.36, 32.22], [-0.8, 0.65, 29.51], [4.25, 6.43, 29.5], [3.12, 5.67, 26.41], [3.52, 8.54, 27.13], [0.99, 8.59, 38.07], [-2.07, 8.59, 37.76], [-3.31, 7.69, 35.1], [-0.22, 7.71, 35.02], [-1.01, 7.12, 32.22], [0.01, 10.0, 32.22], [-0.9, 9.54, 29.28], [-1.82, 6.62, 29.33], [-2.13, 8.39, 26.73], [-1.77, 11.27, 25.99], [-1.05, 2.83, 38.07], [2.0, 11.47, 37.76], [0.77, 10.57, 35.1], [-2.26, 1.94, 35.02], [3.07, 10.0, 32.22], [-2.03, 4.24, 32.22], [-3.09, 3.85, 29.22], [2.04, 9.64, 29.51], [0.81, 8.6, 25.86], [-2.5, 4.33, 25.92]], "relaxed_positions_A": [[0.86, 4.26, 6.73], [-7.91, 8.86, 6.92], [-8.39, 10.98, 6.79], [-5.57, 14.57, 6.95], [1.54, 2.23, 7.1], [4.61, 6.53, 7.12], [2.45, 6.98, 6.99], [-3.71, 10.61, 7.3], [-1.24, 4.17, 7.27], [-9.96, 8.66, 7.33], [1.72, 5.35, 8.44], [5.25, 7.83, 8.67], [-6.97, 9.46, 8.74], [-8.18, 13.87, 8.71], [-7.81, 11.64, 8.83], [-1.72, 7.27, 8.75], [-5.62, 12.03, 8.97], [2.09, 3.11, 9.01], [-0.47, 5.4, 8.97], [-4.75, 9.9, 9.07], [-0.73, 8.54, 10.38], [4.38, 6.63, 10.5], [2.06, 6.44, 10.46], [-0.46, 2.31, 10.65], [-1.51, 4.33, 10.72], [-7.64, 8.64, 10.74], [-5.64, 14.98, 10.78], [-8.17, 10.86, 10.95], [-10.49, 10.67, 10.95], [-5.37, 8.72, 11.05], [-1.33, 7.42, 12.34], [-5.64, 11.88, 12.42], [-8.17, 14.23, 12.43], [-0.47, 5.26, 12.5], [1.73, 5.68, 12.59], [-4.38, 10.0, 12.59], [2.06, 3.47, 12.67], [0.86, 7.84, 12.74], [-11.36, 9.45, 12.75], [-7.84, 12.02, 12.83], [3.92, 8.64, 14.14], [-4.78, 13.1, 14.21], [-2.33, 6.71, 14.22], [-8.44, 10.48, 14.38], [-7.64, 15.12, 14.46], [1.53, 2.16, 14.46], [-0.73, 2.48, 14.54], [2.33, 6.25, 14.7], [1.73, 8.5, 14.7], [-6.97, 12.97, 14.78], [-4.38, 9.58, 16.09], [2.19, 3.52, 16.16], [-0.86, 5.12, 16.17], [-11.23, 9.5, 16.25], [-1.73, 7.28, 16.33], [-7.84, 11.6, 16.33], [0.47, 7.7, 16.41], [5.12, 7.38, 16.48], [-6.58, 9.72, 16.49], [1.33, 5.54, 16.57], [-6.84, 12.87, 17.88], [1.33, 2.3, 17.96], [-4.05, 10.76, 17.96], [2.58, 6.62, 18.12], [-7.64, 8.64, 18.2], [-1.53, 4.32, 18.2], [-8.69, 10.66, 18.28], [-2.06, 6.52, 18.44], [-7.44, 14.98, 18.44], [0.73, 4.41, 18.52], [-7.45, 11.75, 19.83], [0.46, 7.55, 19.9], [-11.21, 9.92, 19.95], [-6.58, 9.57, 19.98], [-4.4, 9.99, 20.05], [1.75, 5.67, 20.06], [5.14, 7.82, 20.11], [-5.25, 12.15, 20.23], [-8.3, 13.78, 20.2], [-1.73, 7.69, 20.3], [0.94, 4.29, 21.67], [-7.82, 8.76, 21.7], [-8.42, 10.99, 21.7], [-5.36, 14.81, 21.85], [-10.67, 10.78, 21.99], [4.58, 6.53, 21.97], [2.33, 6.81, 21.99], [-3.78, 10.51, 22.19], [-1.29, 4.23, 22.27], [-10.0, 8.62, 22.32], [1.82, 5.24, 23.51], [5.37, 7.96, 23.5], [-6.86, 9.44, 23.61], [-8.18, 13.67, 23.41], [-7.77, 11.63, 23.74], [-1.67, 7.31, 23.75], [-5.53, 11.93, 23.87], [-10.08, 11.64, 23.99], [-0.35, 5.61, 23.87], [-4.78, 9.79, 24.0], [-2.2, 12.9, 6.73], [1.26, 8.86, 6.92], [0.77, 10.98, 6.79], [-2.52, 5.92, 6.95], [-1.51, 10.87, 7.1], [-4.56, 6.53, 7.12], [-6.72, 6.98, 6.99], [-0.66, 1.96, 7.3], [-4.3, 12.81, 7.27], [-0.79, 8.66, 7.33], [-7.44, 5.35, 8.44], [-3.91, 7.83, 8.67], [2.2, 9.46, 8.74], [-5.13, 5.23, 8.71], [1.35, 11.64, 8.83], [-4.77, 15.91, 8.75], [-2.56, 3.38, 8.97], [-0.97, 11.75, 9.01], [-3.52, 14.04, 8.97], [-1.69, 1.26, 9.07], [-9.9, 8.54, 10.38], [-4.79, 6.63, 10.5], [-7.11, 6.44, 10.46], [-3.52, 10.95, 10.65], [-4.57, 12.97, 10.72], [1.52, 8.64, 10.74], [-2.58, 6.34, 10.78], [1.0, 10.86, 10.95], [-1.32, 10.67, 10.95], [3.8, 8.72, 11.05], [-4.38, 16.06, 12.34], [-2.58, 3.24, 12.42], [-5.12, 5.59, 12.43], [-3.53, 13.9, 12.5], [-7.44, 5.68, 12.59], [-1.33, 1.36, 12.59], [-0.99, 12.11, 12.67], [-8.31, 7.84, 12.74], [-2.19, 9.45, 12.75], [1.33, 12.02, 12.83], [-5.25, 8.64, 14.14], [-1.73, 4.46, 14.21], [-5.38, 15.36, 14.22], [0.73, 10.48, 14.38], [-4.58, 6.48, 14.46], [-1.53, 10.8, 14.46], [-3.78, 11.13, 14.54], [-6.84, 6.25, 14.7], [-7.44, 8.5, 14.7], [-3.92, 4.33, 14.78], [-1.33, 0.94, 16.09], [-0.86, 12.16, 16.16], [-3.92, 13.77, 16.17], [-2.06, 9.5, 16.25], [-4.78, 15.92, 16.33], [1.33, 11.6, 16.33], [-8.69, 7.7, 16.41], [-4.05, 7.38, 16.48], [2.58, 9.72, 16.49], [-7.84, 5.54, 16.57], [-3.78, 4.23, 17.88], [-1.73, 10.94, 17.96], [-0.99, 2.12, 17.96], [-6.58, 6.62, 18.12], [1.53, 8.64, 18.2], [-4.58, 12.96, 18.2], [0.47, 10.66, 18.28], [-5.12, 15.17, 18.44], [-4.38, 6.34, 18.44], [-2.33, 13.05, 18.52], [-4.37, 3.11, 19.82], [-8.69, 7.56, 19.91], [-2.07, 9.88, 19.9], [2.59, 9.59, 19.97], [-1.32, 1.39, 20.09], [-7.44, 5.68, 20.06], [-4.05, 7.78, 20.15], [-2.17, 3.56, 20.26], [-5.25, 5.13, 20.22], [-4.79, 16.35, 20.29], [-2.19, 12.95, 21.64], [1.35, 8.77, 21.67], [0.69, 11.03, 21.66], [-2.32, 6.2, 21.9], [-1.53, 10.79, 21.92], [-4.6, 6.46, 21.96], [-6.85, 6.78, 22.02], [-0.71, 1.99, 22.22], [-4.39, 12.82, 22.19], [-0.86, 8.65, 22.29], [-1.34, 13.86, 23.54], [-3.9, 7.77, 23.69], [2.35, 9.56, 23.43], [-5.18, 5.09, 23.61], [1.31, 11.54, 23.73], [-4.81, 15.92, 23.73], [-2.58, 3.4, 23.89], [-0.99, 11.66, 23.91], [-3.54, 14.08, 23.94], [4.36, 9.82, 23.97], [-3.16, 5.72, 38.03], [-6.21, 5.72, 37.71], [-1.34, 13.46, 35.05], [-4.36, 4.83, 34.97], [-5.15, 4.24, 32.17], [-4.13, 7.12, 32.17], [-4.87, 6.57, 29.17], [-0.17, 12.42, 29.49], [1.16, 11.41, 26.94], [-4.63, 6.39, 25.48], [-5.19, 8.6, 38.03], [-8.25, 8.6, 37.71], [-9.49, 7.7, 35.05], [-6.4, 7.71, 34.97], [-7.19, 7.12, 32.17], [-6.17, 10.01, 32.17], [-7.17, 9.56, 29.4], [-7.94, 6.76, 29.35], [-7.28, 5.45, 26.76], [-7.75, 8.4, 25.58], [-1.12, 11.48, 38.03], [-4.18, 11.48, 37.71], [-5.41, 10.58, 35.05], [-2.33, 10.59, 34.97], [-3.11, 10.01, 32.17], [-2.09, 12.89, 32.17], [-3.14, 12.59, 29.08], [-3.95, 9.78, 29.43], [-5.27, 8.96, 27.03], [-4.37, 12.82, 25.66], [-7.23, 11.48, 38.03], [-10.29, 11.48, 37.71], [0.7, 1.93, 35.05], [-8.44, 10.59, 34.97], [-9.22, 10.01, 32.17], [-8.21, 12.89, 32.17], [-9.35, 12.41, 29.42], [-10.17, 9.56, 29.41], [-10.73, 8.43, 26.66], [2.01, 2.74, 26.19], [-3.16, 14.36, 38.03], [-6.21, 14.36, 37.71], [-7.45, 13.46, 35.05], [-4.36, 13.47, 34.97], [-5.15, 12.89, 32.17], [-4.13, 15.77, 32.17], [-4.82, 15.27, 29.3], [-6.12, 12.45, 29.38], [-7.35, 11.4, 26.91], [-6.4, 14.63, 26.79], [2.95, 5.72, 38.03], [-0.1, 5.72, 37.71], [-1.34, 4.81, 35.05], [1.75, 4.83, 34.97], [0.96, 4.24, 32.17], [1.98, 7.12, 32.17], [1.18, 6.6, 29.31], [-0.16, 3.77, 29.42], [-0.72, 2.22, 26.82], [-0.1, 5.79, 26.57], [-11.31, 8.6, 38.03], [3.97, 8.6, 37.71], [2.74, 7.7, 35.05], [-6.4, 16.35, 34.97], [-7.19, 15.77, 32.17], [-0.06, 1.36, 32.17], [-0.99, 0.74, 29.47], [4.23, 6.47, 29.44], [2.88, 5.66, 26.54], [3.53, 8.55, 27.05], [0.92, 8.6, 38.03], [-2.14, 8.6, 37.71], [-3.37, 7.7, 35.05], [-0.29, 7.71, 34.97], [-1.08, 7.12, 32.17], [-0.06, 10.01, 32.17], [-0.98, 9.53, 29.28], [-1.87, 6.63, 29.31], [-2.25, 8.32, 26.76], [-1.74, 11.16, 25.97], [-1.12, 2.84, 38.03], [1.94, 11.48, 37.71], [0.7, 10.58, 35.05], [-2.33, 1.95, 34.97], [3.0, 10.01, 32.17], [-2.09, 4.24, 32.17], [-3.17, 3.78, 29.25], [1.95, 9.52, 29.47], [0.77, 8.62, 25.78], [-2.57, 4.27, 25.97]], "largest_force_eV_per_A": 0.056}, "notes_on_the_results": {"warnings": ["The joined cell has rearranged, moving an atom of Hg in HgIn by 2.5 Å, and another search could end elsewhere."]}, "run_times": ["structure search with the learned potential PET-MAD and D3 (290 atoms): 982 s on 16 vCPUs (AMD EPYC).", "r²SCAN+rVV10 potentials and edges of a bulk crystal in our DFT code (40 atoms): 9 s on 16 vCPUs (AMD EPYC).", "HSE06 band edges of a bulk crystal in our DFT code (40 atoms): 12 s on 60 vCPUs (AMD EPYC).", "r²SCAN+rVV10 relaxation of a slab in our DFT code, 6 runs (90 to 290 atoms): 104 to 4,419 s each on 16 vCPUs (Intel Xeon).", "r²SCAN+rVV10 single point of a slab in our DFT code, 2 runs (290 atoms): 657 to 884 s each on 60 vCPUs (AMD EPYC, Intel Xeon).", "r²SCAN+rVV10 single point of a slab in our DFT code, 3 runs (90 to 200 atoms): 187 to 371 s each on 16 vCPUs (Intel Xeon)."]}